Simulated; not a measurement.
{"title": "Al dissolved in NbO-type WN", "series": ["Al in conducting nitrides, between the sites", "Al in conducting nitrides, on a metal's site", "Al in conducting nitrides, on a non-metal's site", "Guests in NbO-type WN, between the sites", "Guests in NbO-type WN, on the N site", "Guests in NbO-type WN, on the W site"], "method": "Plane-wave PAW DFT in our DFT code, in a neutral periodic cell of the ideal crystal, of fixed size, at 0 K, with no zero-point energy or spin–orbit coupling. The learned potentials PET-MAD-S 1.6 and PET-OMat-S 1.0 proposed starting structures, and give none of the values. r²SCAN relaxed them with quicker settings: a 2×2×2 k-mesh, a smearing of 0.2 eV, coarser grids, larger cores for a host's late metals, and plane waves that fade out around 390 eV. r²SCAN's energies are single points at those structures, on a 6×6×6 mesh (interpolated from a coarser one) with that cutoff at 510 eV and a search for lower electronic and magnetic states, and are extrapolated from a smearing of 0.1 eV to none. PBEsol, RPBE and optB86b-vdW gave single points on the coarse mesh, with spin only where r²SCAN has moments and with those structures stretched to each one's own lattice, and take r²SCAN's correction for the mesh.", "definitions": "A solution energy is that of putting one guest atom in the crystal, and is positive where that costs energy. The guest comes from face-centred cubic Al. A removed host atom goes to a reservoir at either of two limits. Each is where the host meets that pure element (body-centred cubic W; N₂ gas) or, if that comes first, where the other element's vacancies cost nothing. Each method has its own limits, which are named as in r²SCAN. These are outer bounds, which ignore antisites, the host's other compounds and any that the guest would form. A relaxation volume is by how much the defect would swell a free crystal, from the cell's pressure. The strain energy is roughly what that swelling would take off the solution energy, and hasn't been taken off. A route's highest saddle includes the making of any vacancy, and so is its activation energy in equilibrium, along its easiest direction. Routes and sites that aren't listed aren't compared, and may be lower.", "known_errors": "These solution energies haven't been checked against measurements. Interstitials' barriers in compounds haven't been checked against measurements. In tests, a final mesh 1.6 times as dense moved 9 solution energies by 0.03 eV on average (0.9% of their size, and 0.06 eV at most). Cells of twice the size moved 15 solution energies by 0.05 eV on average (1.4% of their size, and 0.19 eV at most). VASP in our DFT code's place moved 9 solution energies by 0.01 eV on average (0.3% of their size, and 0.03 eV at most).", "doubts": ["Some of these results are doubtful; see the notes after them."], "host": {"name": "NbO-type WN", "structure": "NbO type, which is rock salt with ordered vacancies on a quarter of both sites", "space_group": "Pm-3m (221)", "r²SCAN lattice constants, Å": [4.101, 4.101, 4.101], "r²SCAN bulk modulus, GPa": 371, "supercell": "96 sites, at least 11.6 Å from their images", "formation energy, eV per atom": {"r²SCAN": -0.48, "PBEsol": -0.55, "RPBE": -0.24, "optB86b-vdW": -0.54}, "r²SCAN mean Bader charges, e": {"W": 1.51, "N": -1.51}, "r²SCAN chemical potentials, in eV from the pure elements'": {"W-rich": {"W": 0.0, "N": -0.96}, "N-rich": {"W": -0.96, "N": 0.0}}}, "sites": {"on the W site": {"solution energy, eV": {"against pure W": {"r²SCAN": 0.63, "PBEsol": 0.75, "RPBE": 0.68, "optB86b-vdW": 0.65}, "W-rich": {"r²SCAN": 0.63, "PBEsol": 0.75, "RPBE": 0.68, "optB86b-vdW": 0.65}, "N-rich": {"r²SCAN": -0.33, "PBEsol": -0.34, "RPBE": 0.21, "optB86b-vdW": -0.44}}, "agreement": "r²SCAN, PBEsol, RPBE and optB86b-vdW put its value against pure W from 0.63 to 0.75 eV, a spread of 19% of r²SCAN's value.", "in r²SCAN": {"guest's nearest atoms' distances, Å": {"N": [2.02, 2.02, 2.02, 2.02]}, "guest's Bader charge, e": 2.38, "guest's Bader volume, Å³": 4.1, "guest's moment, μB": 0.0, "relaxation volume, Å³": -2.7, "those distances in the perfect crystal, Å": {"N": [2.05, 2.05, 2.05, 2.05]}, "guest's distance from the site, Å": 0.0, "largest move of a host atom, Å": 0.03, "strain energy of the fixed cell, eV": 0.01, "atoms around the guest (x y z from it, Å)": "N 2.02 0.00 0.00; N -2.02 0.00 0.00; N 0.00 0.00 2.02; N 0.00 0.00 -2.02; W -2.07 2.02 0.00; W -2.07 -2.02 0.00; W 2.07 2.02 0.00; W 2.07 -2.02 0.00; W 0.00 2.03 2.07; W 0.00 -2.03 -2.07; W 0.00 -2.03 2.07; W 0.00 2.03 -2.07"}}, "on the N site": {"solution energy, eV": {"against pure N": {"r²SCAN": 1.15, "PBEsol": 1.34, "RPBE": 0.9, "optB86b-vdW": 1.34}, "W-rich": {"r²SCAN": 0.19, "PBEsol": 0.24, "RPBE": 0.42, "optB86b-vdW": 0.26}, "N-rich": {"r²SCAN": 1.15, "PBEsol": 1.34, "RPBE": 0.9, "optB86b-vdW": 1.34}}, "agreement": "r²SCAN, PBEsol, RPBE and optB86b-vdW put its value against pure N from 0.90 to 1.34 eV, a spread of 38% of r²SCAN's value.", "in r²SCAN": {"guest's nearest atoms' distances, Å": {"N": [1.96, 1.96, 1.96, 1.96, 2.03]}, "guest's Bader charge, e": 2.27, "guest's Bader volume, Å³": 4.6, "guest's moment, μB": 0.0, "relaxation volume, Å³": 6.1, "those distances in the perfect crystal, Å": {"W": [2.05, 2.05, 2.05, 2.05]}, "guest's distance from the site, Å": 1.96, "largest move of a host atom, Å": 0.12, "strain energy of the fixed cell, eV": 0.04, "atoms around the guest (x y z from it, Å)": "N -1.96 0.00 -0.08; N 0.00 -1.96 -0.08; N 0.00 1.96 -0.08; N 1.96 0.00 -0.08; N 0.00 0.00 -2.03; W -2.16 0.00 2.01; W 2.16 0.00 2.01; W 0.00 2.16 2.01; W 0.00 -2.16 2.01; W -2.11 2.11 -0.06; W -2.11 -2.11 -0.06; W 2.11 2.11 -0.06; W 2.11 -2.11 -0.06; W 0.00 2.10 -2.19; W 0.00 -2.10 -2.19; W -2.10 0.00 -2.19; W 2.10 0.00 -2.19"}}, "added, as an interstitial": {"solution energy, eV": {"r²SCAN": -1.82, "PBEsol": -1.6, "RPBE": -1.28, "optB86b-vdW": -1.65}, "agreement": "r²SCAN, PBEsol, RPBE and optB86b-vdW put it from -1.82 to -1.28 eV, a spread of 30% of r²SCAN's value.", "in r²SCAN": {"form": "The guest lies off the sites, 2.05 Å from the nearest.", "guest's nearest atoms' distances, Å": {"N": [1.96, 1.96, 1.96, 1.96, 1.97, 1.97]}, "guest's Bader charge, e": 2.55, "guest's Bader volume, Å³": 3.0, "guest's moment, μB": 0.0, "relaxation volume, Å³": 7.5, "atoms around the guest (x y z from it, Å)": "N 0.00 -1.96 0.00; N 0.00 1.96 0.00; N 1.96 0.00 0.00; N -1.96 0.00 0.00; N 0.00 0.00 1.97; N 0.00 0.00 -1.97; W 2.07 0.00 -2.11; W 0.00 -2.07 2.11; W 0.00 2.07 2.11; W -2.07 0.00 -2.11; W -2.11 -2.11 0.00; W -2.11 2.11 0.00; W 2.11 2.11 0.00; W 2.11 -2.11 0.00; W 2.14 0.00 2.10; W 0.00 -2.14 -2.10; W 0.00 2.14 -2.10; W -2.14 0.00 2.11", "strain energy of the fixed cell, eV": 0.06}}}, "compared": {"W-rich": {"lowest of these sites": {"r²SCAN": "interstitial", "PBEsol": "interstitial", "RPBE": "interstitial", "optB86b-vdW": "interstitial"}, "each route's highest saddle over the guest on its lowest site, eV": {"as an interstitial": {"r²SCAN": 7.4, "PBEsol": 7.49, "RPBE": 6.97, "optB86b-vdW": 7.25}}}, "N-rich": {"lowest of these sites": {"r²SCAN": "interstitial", "PBEsol": "interstitial", "RPBE": "interstitial", "optB86b-vdW": "interstitial"}, "each route's highest saddle over the guest on its lowest site, eV": {"as an interstitial": {"r²SCAN": 7.4, "PBEsol": 7.49, "RPBE": 6.97, "optB86b-vdW": 7.25}}}}, "notes_on_the_results": {"doubts": ["The route as an interstitial has doubts, which its own record lists."]}, "run_times": ["r²SCAN relaxation of the perfect supercell, in our DFT code (96 atoms): 46 s on 16 vCPUs (AMD EPYC).", "r²SCAN single points at the full cutoff, on the fine mesh with a search for lower electronic states, and on the coarse mesh, in our DFT code, 5 runs (96 to 97 atoms): 579 to 1,134 s each on 16 vCPUs (AMD EPYC, Intel Xeon).", "single points in PBEsol, RPBE, optB86b-vdW, in our DFT code, 4 runs (96 to 97 atoms): 85 to 1,569 s each on 8 vCPUs (AMD EPYC).", "relaxations of a reference crystal or molecule in each functional, in our DFT code, 8 runs (1 to 6 atoms): 4 to 14 s each on 8 vCPUs (AMD EPYC).", "a search for single sites' forms with the learned potential PET-OMat-S 1.0, which only proposes structures, 2 runs (96 atoms): 65 to 98 s each on 4 vCPUs (AMD EPYC).", "r²SCAN relaxations of one site, in our DFT code, 2 runs (96 atoms): 41 to 163 s each on 8 vCPUs (AMD EPYC).", "a search for forms and paths with the learned potential PET-OMat-S 1.0, which only proposes structures (97 atoms): 1,495 s on 8 vCPUs (AMD EPYC).", "a stretch of the search for the lowest path, which is many r²SCAN relaxations and elastic bands, in our DFT code, 2 runs (97 atoms): 1,565 to 1,820 s each on 16 vCPUs (AMD EPYC).", "a search for forms and paths with the learned potential PET-MAD-S 1.6, which only proposes structures (97 atoms): 2,629 s on 8 vCPUs (AMD EPYC).", "single points in HSE06, in our DFT code (97 atoms): 65 s on one H200."]}